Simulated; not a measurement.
{"formula": "CaLa4Ag5", "space_group": "P4/mmm", "property": "Bader charges", "method": {"name": "r²SCAN, with Bader's analysis of the density", "program": "our DFT code", "known_error": "In our tests on over 100 crystals, our DFT code's and VASP's mean charges of an element differed by 0.01 e in the median, and by about 0.3 e at most, in perchlorates, where our DFT code's match a calculation with all the electrons."}, "notes": ["A Bader charge is not an oxidation state: in a salt it's usually smaller, and in an alloy it also counts how the atoms share the space.", "Our own script averages the atoms' charges, and gives any maximum of the density on a bond between two like atoms of a non-metal or metalloid to those atoms.", "Electrons between the atoms, as in an electride, count as an atom's unless the density has a maximum there."], "caution": "The crystal's structure or ground state is in some doubt; see the notes after the results.", "values": {"mean_charges_e": {"Ca": 1.34, "La": 1.32, "Ag": -1.32}, "mean_basin_volumes_Å3": {"Ca": 15.6, "La": 24.9, "Ag": 31.6}}, "structure": {"cell": {"a": 3.776, "c": 19.145}, "sites": [["Ca", "1a", 0, 0, 0], ["La", "2g", 0, 0, 0.196], ["La", "2g", 0, 0, 0.3992], ["Ag", "1d", 0.5, 0.5, 0.5], ["Ag", "2h", 0.5, 0.5, 0.0969], ["Ag", "2h", 0.5, 0.5, 0.2971]], "relaxed_in": "r²SCAN", "starting_structure": "a guess, made by putting other elements into a known structure and scaling its cell"}, "ground_state": {"method": "r²SCAN", "program": "our DFT code", "energy_above_hull_meV_per_atom": 18, "magnetic_order": "none"}, "notes_on_the_results": {"notes": ["The remaining notes are on the crystal's structure and ground state.", "The crystal's relaxation moved far from the starting structure."]}, "run_times": {"this_property": ["Our DFT code, r²SCAN single point with Bader charges (10 atoms, 324 k-points): 63 s on 4 vCPUs (Intel Xeon)."]}}